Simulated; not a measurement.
{"series": "Pairs of Y on a site of Zr with a defect on a site of Zr in monoclinic ZrO2, at the charge 0", "what_changes": "the partner", "about": "These values are gathered from the members' own records, and the series may have further members that aren't given here. A pair of members is compared in the methods that have both. The methods disagree on it if two put it in opposite orders, each by more than any stated margin, and it's otherwise too close to tell if one is within that margin. Signs are counted likewise. A percentage is null where the mean size is within the margin. Agreement between methods doesn't show that they're right.", "quantities": [{"quantity": "the relaxation volume, in Å³", "methods_and_checks": ["Plane-wave PAW DFT, from supercells' stresses, with each method on its own lattice. Against measurements, and as a share of their mean size, HSE06 missed the volumes of 12 dopants in Si, Ge, GaAs and diamond by 20% on average, the pressure shifts of 16 levels in Si, Ge, GaAs and InP by 19%, and the traceless dipoles of 6 defects in Si and diamond by 26%, with every clear sign right. Most of those levels' shifts are largely the band's own. No other host was checked, and so no oxide or nitride."], "members": [{"member": "La on a site of Zr", "HSE06": 19.4, "DD-r²SCAN": 18.3, "r²SCAN": 18.6}, {"member": "Mg on a site of Zr", "HSE06": 5.6, "DD-r²SCAN": 7.4, "r²SCAN": 6.8}, {"member": "Nb on a site of Zr", "HSE06": 2.4, "DD-r²SCAN": 2.1, "r²SCAN": 2.3, "HSEsol": 1.9}, {"member": "Ta on a site of Zr", "HSE06": 2.5, "DD-r²SCAN": 2.1, "r²SCAN": 2.1, "HSEsol": 2.0}, {"member": "Y on a site of Zr", "HSE06": 12.0, "DD-r²SCAN": 12.7, "r²SCAN": 12.2}], "agreement": {"margin": 0.7, "all methods": {"on_each_member's_sign": {"agree": 5, "disagree": 0}, "on_each_pair's_order": {"agree": 9, "disagree": 0, "too_close_to_tell": 1}}, "DD-r²SCAN against HSE06": {"on_each_member's_sign": {"agree": 5, "disagree": 0}, "on_each_pair's_order": {"agree": 9, "disagree": 0, "too_close_to_tell": 1}, "mean_difference": 0.14, "mean_absolute_difference_as_percent_of_the_mean_size": 10.3, "mean_absolute_difference_in_changes_between_members_as_percent_of_their_mean_size": 15.9}, "r²SCAN against HSE06": {"on_each_member's_sign": {"agree": 5, "disagree": 0}, "on_each_pair's_order": {"agree": 9, "disagree": 0, "too_close_to_tell": 1}, "mean_difference": 0.02, "mean_absolute_difference_as_percent_of_the_mean_size": 6.4, "mean_absolute_difference_in_changes_between_members_as_percent_of_their_mean_size": 10.6}, "HSEsol against HSE06": {"on_each_member's_sign": {"agree": 2, "disagree": 0}, "on_each_pair's_order": {"agree": 0, "disagree": 0, "too_close_to_tell": 1}, "mean_difference": -0.5, "mean_absolute_difference_as_percent_of_the_mean_size": 20.4, "mean_absolute_difference_in_changes_between_members_as_percent_of_their_mean_size": null}}}]}